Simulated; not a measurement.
{"reaction": "Si(CH3)3(N(CH3)2) + HBr → SiBr(CH3)2(N(CH3)2) + CH4", "what": "Protolysis in the gas: the Br of HBr takes the place of CH3 on Si, and that leaves with its H.", "about": "One reaction of two uncharged molecules in the gas. The first is a precursor for atomic layer or chemical vapour deposition, a fragment of one or the product of its earlier exchanges, and the other a co-reactant, etchant, by-product or radical that it may meet. Such reactions run where doses overlap, and are only analogues of those on a surface. The reaction was listed by rule, so the same pair may react faster in another way, and its molecules may never have been made. Each is taken as a monomer, though some, such as BH3 and many of Al's, dimerise. Formulas show which atoms are joined, and no multiple bonds.", "method": {"program": "PySCF 2.15.1, in Gaussian basis sets with density fitting. Elements beyond Kr have scalar-relativistic core potentials, and lighter ones no relativity.", "search": "The learned potential OrbMol-v2 searched each molecule's shapes, conformers and spins. It sought the path from random guesses with the bonds half made, and by drawing the free molecules together, and followed each saddle down on both sides. Isomers of one complex are taken to interconvert freely.", "structures": "The lowest few forms of each molecule and the lowest path's saddles were relaxed in ωB97X-D3(BJ), in def2-TZVP with def2-SVP on C and H. So were that path's intermediates, and the reactants' complex and the deepest one where the potential binds them by over 34 kJ/mol, in one whole spin. That functional also gave the harmonic vibrations (by finite differences), the dipoles, the Mayer bond orders and the Hirshfeld charges, whose free atoms are spherical, spin-restricted Hartree–Fock ones.", "energies": "Single points on those structures in def2-TZVPD, with no counterpoise correction. ωB97M-V is the main method, and each molecule has the spin that is lowest in it. Open shells are unrestricted, and so is a singlet saddle, pair's complex or molecule with a partly filled d shell, where ωB97X-D3(BJ) finds that lower. Those states were tested for stability only in that functional, from which the others start. The d⁰ molecules of Cr, Ru and Os were tested too, unless a doubt says otherwise, but are taken as open shells only where all four functionals prefer that by 8 kJ/mol or more, since exact exchange favours it. Other singlet molecules are restricted and untested. r²SCAN has no exact exchange, and usually puts barriers too low. Spin–orbit coupling is left out, but for the levels of free O, OH and halogen atoms, which are from separate first-order PBE0 runs in our DFT code.", "CCSD(T)": "On restricted Hartree–Fock orbitals with a frozen core, in def2-TZVPP, plus MP2's change on going to def2-QZVPP. It isn't extrapolated to a complete basis. Transition metals' outer s and p shells, and the d shells of Ga to Br and In to I, are correlated in these valence bases with no counterpoise correction, which overbinds their saddles and complexes (by up to 26 kJ/mol, or 39%, in a few tests in MP2).", "thermal_terms": "Ideal gases at 1 bar, of rigid rotors with unscaled harmonic vibrations, each in one conformer. The entropy of modes under about 100 cm⁻¹ is damped by Grimme's formula. All the methods share these terms.", "rates": "Transition-state theory from the free reactants over each saddle, with Eckart's tunnelling. That is in series with their meeting, as hard spheres 5 Å across, and with the products' parting, by detailed balance with such a meeting (or for a single product, with its falling apart at kT/h). They're forward rates, in the limit of high pressure, with any complex in a steady state. An error of 10 kJ/mol changes one eightfold at 300 °C. The shared entropies' error can be tenfold too, and isn't in the spread."}, "known_errors": ["Against measurements on small molecules, ωB97M-V missed three of our five marks. Its reaction enthalpies are off by 7 kJ/mol on average (8%) in 27 cases with no transition metal, which passed, and by 20 (24%) in 14 with one, which missed. Its 16 rates of abstraction are off threefold on average, which passed. Its 12 other rates are off twentyfold, and their changes between like cases by 106%, which missed. The worst are its only two of transition metals: Ti(NMe2)4 with NH3 is ten million times too slow, for no known reason, and Fe(CO)4 with H2, which changes spin, 20,000 times too fast. Its 20 activation energies are off by 7 kJ/mol (42%), which missed. In that order CCSD(T), which lacks that Ti case, is off by 6%, 16%, elevenfold, eightfold and 21%. Four more cases have no calculated rate. Nearly all the rates are of silanes and germanes, and none is of Mo, W, Ru, Rh or Ir, nor of an exchange between centres, a silylation, an addition to an oxo or a transfer of O.", "In 47 random cases with a rate, most of them small, a separate search from other random starts gave one over ten times higher in 1 (2%), by 300,000 times, and over ten times lower in 2.", "DFT refines only the potential's lowest saddle for a stage, unless that fails. "], "molecules": {"Si(CH3)3(N(CH3)2)": {"spin": "singlet", "reacting_bonds": ["Si–C 1.87 Å, order 1.13"], "charges_e": ["Si +0.41"], "dipole_D": 0.31, "symmetry_number": 1}, "HBr": {"spin": "singlet", "reacting_bonds": ["H–Br 1.42 Å, order 0.99"], "dipole_D": 0.95, "symmetry_number": 1}, "SiBr(CH3)2(N(CH3)2)": {"spin": "singlet", "reacting_bonds": ["Si–Br 2.26 Å, order 1.05"], "charges_e": ["Si +0.39"], "dipole_D": 2.44, "symmetry_number": 1}, "CH4": {"spin": "singlet", "reacting_bonds": ["H–C 1.10 Å, order 1.00"], "dipole_D": 0.0, "symmetry_number": 12}}, "reaction_enthalpy_at_298_K_kJ_mol": {"ωB97M-V": -119.6, "PW6B95-D3(BJ)": -124.2, "PBE0-D3(BJ)": -121.1, "r²SCAN-D4": -122.9, "CCSD(T)": -120.1, "range": "4.6 kJ/mol, 4% of their mean size", "signs": "agree"}, "of_which_zero_point_kJ_mol": 10.2, "reaction_entropy_at_298_K_J_mol_K": -10.8, "ωB97M-V_reaction_free_energy_at_1_bar_kJ_mol": {"100 °C": -115.5, "200 °C": -114.1, "300 °C": -112.4, "400 °C": -110.6}, "paths": [{"whole_spin": "singlet", "tries": 240, "path": "The lowest found. A lower one may exist.", "stages": [{"imaginary_mode_cm-1": "366i", "enthalpy_over_the_free_reactants_at_298_K_kJ_mol": {"ωB97M-V": 107.4, "PW6B95-D3(BJ)": 102.2, "PBE0-D3(BJ)": 94.5, "r²SCAN-D4": 92.2, "range": "15.2 kJ/mol, 15% of their mean size", "signs": "agree"}, "of_which_zero_point_kJ_mol": 8.6, "entropy_at_298_K_J_mol_K": -159.0, "parting": ["Si–C 2.15 Å, order 0.60", "H–Br 1.92 Å, order 0.41"], "forming": ["Si–Br 3.23 Å, order 0.15", "H–C 1.25 Å, order 0.51"], "other_bonds_between_the_two": ["Si–H 1.94 Å, order 0.13"], "charge_on_the_first_reactants_atoms_e": 0.4, "structure_Å": "C 0.00 0.00 0.00; H -0.79 -0.16 0.75; H 0.87 0.44 0.51; H 0.30 -0.99 -0.39; N -0.48 0.87 -1.06; C -1.64 0.33 -1.74; H -2.47 0.17 -1.03; H -1.42 -0.65 -2.21; H -1.99 1.01 -2.52; Si 0.57 1.99 -1.83; C -0.42 3.11 -2.92; H 0.09 4.07 -3.01; H -0.53 2.70 -3.94; H -1.42 3.26 -2.48; C 1.76 2.67 -0.60; H 1.28 2.72 0.39; H 2.67 2.06 -0.52; H 2.08 3.67 -0.91; C 1.56 0.51 -3.04; H 2.34 0.33 -3.80; H 1.84 -0.07 -2.15; H 0.61 0.17 -3.47; Br 2.84 3.31 -3.71; H 1.94 1.70 -3.18"}]}], "rates": {"°C": [100, 200, 300, 400], "log10_rate_constant_cm3_per_molecule_and_s": {"ωB97M-V": [-29.7, -26.4, -24.3, -22.7], "PW6B95-D3(BJ)": [-29.0, -25.9, -23.8, -22.3], "PBE0-D3(BJ)": [-28.0, -25.0, -23.1, -21.7], "r²SCAN-D4": [-27.6, -24.8, -22.9, -21.5], "range": [2.1, 1.6, 1.4, 1.2]}, "ωB97M-V_log10_chance_per_collision": [-20.3, -17.0, -14.9, -13.4], "ωB97M-V_limited_at_300_°C_by": "a saddle", "ωB97M-V_tunnelling_factor_at_the_highest_saddle": [1.1, 1.1, 1.0, 1.0]}, "run_times": ["search over shapes, conformers and spins, with the learned potential OrbMol-v2, 4 runs (2 to 22 atoms): 9 to 74 s each on 4 vCPUs (AMD EPYC, Intel Xeon).", "ωB97X-D3(BJ) relaxations and vibrations, and single points in four functionals, in PySCF, 2 runs (19 to 22 atoms): 653 to 660 s each on 8 vCPUs (AMD EPYC).", "ωB97X-D3(BJ) relaxations and vibrations, and single points in four functionals, in PySCF, 2 runs (2 to 5 atoms): 10 to 15 s each on 4 vCPUs (AMD EPYC).", "search for a reaction's path, with the learned potential OrbMol-v2, 2 runs (24 atoms): 897 to 1,751 s each on 16 vCPUs (AMD EPYC).", "ωB97X-D3(BJ) saddle search and vibrations, and single points in four functionals, in PySCF (24 atoms): 1,523 s on 8 vCPUs (AMD EPYC).", "CCSD(T) in a triple-zeta basis, and MP2 in that and a quadruple-zeta one, in PySCF, 2 runs (19 to 22 atoms): 2,165 to 3,085 s each on 32 vCPUs (AMD EPYC).", "CCSD(T) in a triple-zeta basis, and MP2 in that and a quadruple-zeta one, in PySCF, 2 runs (2 to 5 atoms): 6 to 7 s each on 4 vCPUs (AMD EPYC)."]}